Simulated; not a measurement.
{"reaction": "BBr3 + CH3 → BBr2 + CH3Br", "what": "Abstraction in the gas: CH3 takes Br from B.", "about": "One reaction of two uncharged molecules in the gas. The first is a precursor for atomic layer or chemical vapour deposition, a fragment of one or the product of its earlier exchanges, and the other a co-reactant, etchant, by-product or radical that it may meet. Such reactions run where doses overlap, and are only analogues of those on a surface. The reaction was listed by rule, so the same pair may react faster in another way, and its molecules may never have been made. Each is taken as a monomer, though some, such as BH3 and many of Al's, dimerise. Formulas show which atoms are joined, and no multiple bonds.", "method": {"program": "PySCF 2.15.1, in Gaussian basis sets with density fitting. Elements beyond Kr have scalar-relativistic core potentials, and lighter ones no relativity.", "search": "The learned potential OrbMol-v2 searched each molecule's shapes, conformers and spins. It sought the path from random guesses with the bonds half made, and by drawing the free molecules together, and followed each saddle down on both sides. Isomers of one complex are taken to interconvert freely.", "structures": "The lowest few forms of each molecule and the lowest path's saddles were relaxed in ωB97X-D3(BJ), in def2-TZVP with def2-SVP on C and H. So were that path's intermediates, and the reactants' complex and the deepest one where the potential binds them by over 34 kJ/mol, in one whole spin. That functional also gave the harmonic vibrations (by finite differences), the dipoles, the Mayer bond orders and the Hirshfeld charges, whose free atoms are spherical, spin-restricted Hartree–Fock ones.", "energies": "Single points on those structures in def2-TZVPD, with no counterpoise correction. ωB97M-V is the main method, and each molecule has the spin that is lowest in it. Open shells are unrestricted, and so is a singlet saddle, pair's complex or molecule with a partly filled d shell, where ωB97X-D3(BJ) finds that lower. Those states were tested for stability only in that functional, from which the others start. The d⁰ molecules of Cr, Ru and Os were tested too, unless a doubt says otherwise, but are taken as open shells only where all four functionals prefer that by 8 kJ/mol or more, since exact exchange favours it. Other singlet molecules are restricted and untested. r²SCAN has no exact exchange, and usually puts barriers too low. Spin–orbit coupling is left out, but for the levels of free O, OH and halogen atoms, which are from separate first-order PBE0 runs in our DFT code.", "CCSD(T)": "On restricted Hartree–Fock orbitals with a frozen core, in def2-TZVPP, plus MP2's change on going to def2-QZVPP. It isn't extrapolated to a complete basis. Transition metals' outer s and p shells, and the d shells of Ga to Br and In to I, are correlated in these valence bases with no counterpoise correction, which overbinds their saddles and complexes (by up to 26 kJ/mol, or 39%, in a few tests in MP2).", "thermal_terms": "Ideal gases at 1 bar, of rigid rotors with unscaled harmonic vibrations, each in one conformer. The entropy of modes under about 100 cm⁻¹ is damped by Grimme's formula. All the methods share these terms.", "rates": "Transition-state theory from the free reactants over each saddle, with Eckart's tunnelling. That is in series with their meeting, as hard spheres 5 Å across, and with the products' parting, by detailed balance with such a meeting (or for a single product, with its falling apart at kT/h). They're forward rates, in the limit of high pressure, with any complex in a steady state. An error of 10 kJ/mol changes one eightfold at 300 °C. The shared entropies' error can be tenfold too, and isn't in the spread."}, "known_errors": ["Against measurements on small molecules, ωB97M-V missed three of our five marks. Its reaction enthalpies are off by 7 kJ/mol on average (8%) in 27 cases with no transition metal, which passed, and by 20 (24%) in 14 with one, which missed. Its 16 rates of abstraction are off threefold on average, which passed. Its 12 other rates are off twentyfold, and their changes between like cases by 106%, which missed. The worst are its only two of transition metals: Ti(NMe2)4 with NH3 is ten million times too slow, for no known reason, and Fe(CO)4 with H2, which changes spin, 20,000 times too fast. Its 20 activation energies are off by 7 kJ/mol (42%), which missed. In that order CCSD(T), which lacks that Ti case, is off by 6%, 16%, elevenfold, eightfold and 21%. Four more cases have no calculated rate. Nearly all the rates are of silanes and germanes, and none is of Mo, W, Ru, Rh or Ir, nor of an exchange between centres, a silylation, an addition to an oxo or a transfer of O.", "In 47 random cases with a rate, most of them small, a separate search from other random starts gave one over ten times higher in 1 (2%), by 300,000 times, and over ten times lower in 2.", "DFT refines only the potential's lowest saddle for a stage, unless that fails. "], "molecules": {"BBr3": {"spin": "singlet", "reacting_bonds": ["B–Br 1.89 Å, order 1.38"], "charges_e": ["B +0.09"], "dipole_D": 0.0, "symmetry_number": 6}, "CH3": {"spin": "doublet", "dipole_D": 0.0, "symmetry_number": 6}, "BBr2": {"spin": "doublet", "dipole_D": 0.39, "symmetry_number": 2}, "CH3Br": {"spin": "singlet", "reacting_bonds": ["C–Br 1.93 Å, order 1.00"], "charges_e": ["C -0.10"], "dipole_D": 1.89, "symmetry_number": 3}}, "reaction_enthalpy_at_298_K_kJ_mol": {"ωB97M-V": 125.5, "PW6B95-D3(BJ)": 115.0, "PBE0-D3(BJ)": 116.6, "r²SCAN-D4": 121.9, "CCSD(T)": 122.8, "range": "10.5 kJ/mol, 9% of their mean size", "signs": "agree"}, "of_which_zero_point_kJ_mol": 14.1, "reaction_entropy_at_298_K_J_mol_K": 19.7, "ωB97M-V_reaction_free_energy_at_1_bar_kJ_mol": {"100 °C": 118.2, "200 °C": 116.7, "300 °C": 115.4, "400 °C": 114.2}, "paths": [{"whole_spin": "doublet", "tries": 240, "path": "The lowest found. A lower one may exist.", "stages": [{"saddle_between": "the reactants' complex and the products' complex, by descents in DFT", "imaginary_mode_cm-1": "134i", "enthalpy_over_the_free_reactants_at_298_K_kJ_mol": {"ωB97M-V": 114.5, "PW6B95-D3(BJ)": 98.0, "PBE0-D3(BJ)": 89.0, "r²SCAN-D4": 95.3, "CCSD(T)": 114.4, "range": "25.5 kJ/mol, 25% of their mean size", "signs": "agree"}, "of_which_zero_point_kJ_mol": 15.2, "entropy_at_298_K_J_mol_K": -128.0, "parting": ["B–Br 1.97 Å, order 1.07"], "forming": ["C–Br 2.02 Å, order 0.81"], "charge_on_the_first_reactants_atoms_e": -0.12, "spin_on_them": 0.8, "structure_Å": "Br 0.00 0.00 0.00; B 1.42 0.93 -0.91; Br 3.14 -0.03 -0.97; Br 1.05 2.03 -2.45; C 3.10 -1.58 -2.26; H 2.87 -1.14 -3.24; H 2.31 -2.25 -1.90; H 4.09 -2.03 -2.22"}]}], "rates": {"°C": [100, 200, 300, 400], "log10_rate_constant_cm3_per_molecule_and_s": {"ωB97M-V": [-29.2, -25.7, -23.5, -21.9], "PW6B95-D3(BJ)": [-26.9, -23.9, -22.0, -20.6], "PBE0-D3(BJ)": [-25.7, -22.9, -21.1, -19.9], "r²SCAN-D4": [-26.6, -23.6, -21.7, -20.4], "CCSD(T)": [-29.2, -25.7, -23.5, -21.9], "range": [3.5, 2.8, 2.4, 2.0]}, "ωB97M-V_log10_chance_per_collision": [-20.0, -16.6, -14.3, -12.7], "ωB97M-V_limited_at_300_°C_by": "a saddle", "ωB97M-V_tunnelling_factor_at_the_highest_saddle": [1.0, 1.0, 1.0, 1.0]}, "run_times": ["search over shapes, conformers and spins, with the learned potential OrbMol-v2, 4 runs (3 to 5 atoms): 11 to 15 s each on 4 vCPUs (AMD EPYC).", "ωB97X-D3(BJ) relaxations and vibrations, and single points in four functionals, in PySCF (4 atoms): 130 s on 8 vCPUs (AMD EPYC).", "ωB97X-D3(BJ) relaxations and vibrations, and single points in four functionals, in PySCF, 3 runs (3 to 5 atoms): 17 to 84 s each on 4 vCPUs (AMD EPYC).", "search for a reaction's path, with the learned potential OrbMol-v2, 2 runs (8 atoms): 98 to 221 s each on 16 vCPUs (AMD EPYC).", "ωB97X-D3(BJ) saddle search and vibrations, and single points in four functionals, in PySCF (8 atoms): 2,660 s on 8 vCPUs (AMD EPYC).", "CCSD(T) in a triple-zeta basis, and MP2 in that and a quadruple-zeta one, in PySCF (8 atoms): 3,883 s on 16 vCPUs (AMD EPYC).", "CCSD(T) in a triple-zeta basis, and MP2 in that and a quadruple-zeta one, in PySCF, 2 runs (3 to 4 atoms): 186 to 262 s each on 8 vCPUs (AMD EPYC).", "CCSD(T) in a triple-zeta basis, and MP2 in that and a quadruple-zeta one, in PySCF, 2 runs (4 to 5 atoms): 11 to 26 s each on 4 vCPUs (AMD EPYC)."]}